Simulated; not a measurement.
{"material": "Fd-3m ZnAl₂O₄(111) on P6₃/mmc MoS₂(0001)", "family": "junctions of semiconductors and insulators", "design": {"substrate": "MoS2", "film": "ZnAl2O4", "fit": 1}, "method": "One abrupt interface between two stoichiometric slabs in vacuum, at 0 K, with the film strained to the substrate. Indices are on the axes of each space group's standard setting. Each crystal was relaxed beforehand in r²SCAN+rVV10 in VASP. The learned potential PET-MAD ranked its faces and endings, and with D3 chose the arrangement, and but for magnetic metals and some other magnets set the film's thinning and inner displacements and each slab's far face, which DFT holds as they are. r²SCAN+rVV10 in our DFT code (PAW, 480 eV, dipole correction) relaxed up to 6 Å on each side of the interface, and the same atoms of each slab alone, for up to three pairs of endings. The values are those of the pair with the highest work of separation less the cost of its two cuts, which is the potential's less what the bare slabs gain in DFT. That pair's bare film is then compared, by its shape, with a table, made once beforehand, of the substrates that this library's calculations relaxed for the same cut of its face. Here the most like of them lies clearly above the lowest in a cell that tiles this one, of those with no more paired anions. So the film is also started from that lowest slab, strained to fit, and relaxed and run in the same way as the search's. It ends 0.84 J/m² lower, so the work of separation, the film's bare levels and the dipole are that film's. The field that carries the film's band edges to the interface in the joined cell is still fitted with the search's own film. Band edges are those of the unstrained bulk crystals in HSE06, plus any spin–orbit shift, lined up by the atoms' potentials in each slab's middle, and followed to the interface along any field there. The spin–orbit shifts of MoS₂ and ZnAl₂O₄ are from r²SCAN in VASP.", "check_against_measurements": {"summary": "The valence offsets were compared with published measurements on 103 pairs, whatever face was measured, and the conduction offsets on 40, many of them derived from measured gaps. They were 0.91 and 0.93 eV off (root mean square). Half of the valence offsets were within 0.38 eV, but 19 missed by over 1 eV, and the worst by 3.9 eV. Sorted afterwards, those with a face that is said to be made neutral by a partly filled plane, or with a warning of a field, did no better than predicting no change, and those with a gap of over 6 eV were about 1.2 eV off. The work and the dipole are unchecked. About a fifth of the library was added after this comparison: most of its magnets, ordered alloys and semimetals, every crystal of over 24 atoms, and those with Pr, Nd or a noble gas.", "properties": {"valence offset": {"bar": "missed, with a mean error in a change of 0.92 eV, against a bar of 0.35 and 1.76 for predicting no change", "least_change_taken_as_resolved": "0.95 eV"}, "conduction offset": {"bar": "missed, with a mean error in a change of 0.70 eV, against a bar of 0.35 and 1.42 for predicting no change", "least_change_taken_as_resolved": "0.95 eV"}}}, "known_limit": "Our DFT code often warns that a k-mesh, which is shifted off Γ, lacks the crystal's symmetry. For 107 bulk crystals with that warning, the HSE06 gaps were within 0.1 eV of VASP's. Its effect on the slabs is untested.", "warnings": ["Nothing tests how far the two crystals would react in time, or whether this interface could be grown. Other faces, endings or oxygen contents can give very different values."], "caution": "Some of these results are doubtful; see the notes after them.", "substrate": {"formula": "MoS2", "space_group": "P6_3/mmc", "lattice_lengths_A": [3.175, 3.175, 12.402], "face": "(0001)", "cells_in_the_ending": 1, "outer_planes_before_relaxing": "S, Mo at 1.6 Å", "on_the_relaxed_bare_face": "each element's outermost atom lies at a depth of 0.0 Å for S and 1.6 Å for Mo", "hse06_gap_eV": 1.45, "r2scan_rvv10_gap_without_spin_orbit_coupling_eV": 1.01, "spin_orbit_coupling_included": true, "bare_ionisation_energy_eV": 5.73, "bare_electron_affinity_eV": 4.29}, "film": {"formula": "ZnAl2O4", "space_group": "Fd-3m", "lattice_lengths_A": [8.061, 8.061, 8.061], "face": "(111)", "cells_in_the_ending": 2, "outer_planes_before_relaxing": "Al, Zn₂ at 0.6 Å, O₈ at 1.3 Å, Al₆ at 2.3 Å", "on_the_relaxed_bare_face": "each element's outermost atom lies at a depth of 0.0 Å for O, 1.1 Å for Zn and 1.3 Å for Al", "note": "The lattice lengths are the unstrained crystal's, and the bare levels the strained film's.", "hse06_gap_eV": 6.04, "r2scan_rvv10_gap_without_spin_orbit_coupling_eV": 4.76, "spin_orbit_coupling_included": true, "bare_ionisation_energy_eV": 8.45, "bare_electron_affinity_eV": 2.41}, "fit": "2 cells of ZnAl₂O₄(111) on 6 of MoS₂(0001), with [1-10] along [1-100], in 52.4 Å² and 184 atoms; the film is strained by −3.5% and −3.5% in the plane and +2.0% along its normal", "values": {"valence_offset_eV": null, "conduction_offset_eV": null, "work_of_separation_J_per_m2": null, "shortest_distance_across_A": 2.27, "interface_dipole_eV": null, "alignment": null}, "standard_errors": {}, "definitions": {"valence_offset_eV": "The film's valence edge less the substrate's.", "conduction_offset_eV": "The film's conduction edge less the substrate's.", "work_of_separation_J_per_m2": "The energy to part the interface into two relaxed slabs, with the film still strained.", "shortest_distance_across_A": "The shortest distance between an atom of the substrate and one of the film.", "interface_dipole_eV": "How far joining raises the film's levels against the substrate's, from where a common vacuum level puts them."}, "search": ["MoS₂ ends, before relaxing and in one cell of its face, in S, Mo at 1.6 Å", "ZnAl₂O₄(111) is made neutral by a partly filled outer plane, and ends, before relaxing and in 2 cells of its face, in Al, Zn₂ at 0.6 Å, O₈ at 1.3 Å, Al₆ at 2.3 Å"], "other_endings": [], "bonding": "shortest distance across 2.27 Å (Al–S, the film's atom first); contacts within 1.17 times their covalent radii and 0.7 Å of both atoms' shortest: Al–S 1.9 per nm² at 2.27 Å, Zn–S 3.8 per nm² at 2.43–2.44 Å", "structure": {"cell_A": [[0.0, 5.499, 0.0], [-9.524, 0.0, 0.0], [0.0, 0.0, 56.0]], "symbols": "S Mo S S Mo S S Mo S S Mo S S Mo S S Mo S S Mo S S Mo S S Mo S S Mo S S Mo S S Mo S S Mo S S Mo S S Mo S S Mo S S Mo S S Mo S S Mo S S Mo S S Mo S S Mo S S Mo S S Mo S Al Zn Zn O O O O O O O O Al Al Al Al Al Al O O O O O O O O Zn Zn Al Al Zn Zn O O O O O O O O Al Al Al Al Al Al O O O O O O O O Zn Zn Al Al Zn Zn O O O O O O O O Al Al Al Al Al Al O O O O O O O O Zn Zn Al Al Zn Zn O O O O O O O O Al Al Al Al Al Al O O O O O O O O Zn Zn Al", "substrate_atoms": 72, "positions_from_the_learned_potential_A": [[-4.76, 0.92, 6.86], [-6.35, 1.83, 8.42], [-4.76, 0.92, 9.97], [-6.35, 1.83, 13.02], [-4.76, 0.92, 14.58], [-6.35, 1.83, 16.14], [-4.76, 0.92, 19.23], [-6.35, 1.83, 20.78], [-4.76, 0.92, 22.34], [-6.36, 1.83, 25.31], [-4.78, 0.96, 26.88], [-6.36, 1.83, 28.46], [-6.35, 3.67, 6.86], [-7.94, 4.58, 8.42], [-6.35, 3.67, 9.97], [-7.94, 4.58, 13.02], [-6.35, 3.67, 14.58], [-7.94, 4.58, 16.14], [-6.35, 3.67, 19.23], [-7.94, 4.58, 20.78], [-6.35, 3.67, 22.34], [-7.94, 4.57, 25.34], [-6.37, 3.62, 26.89], [-7.95, 4.58, 28.42], [-1.59, 0.92, 6.86], [-3.18, 1.83, 8.42], [-1.59, 0.92, 9.97], [-3.17, 1.83, 13.02], [-1.59, 0.92, 14.58], [-3.17, 1.83, 16.14], [-1.59, 0.92, 19.23], [-3.17, 1.83, 20.78], [-1.59, 0.92, 22.34], [-3.16, 1.83, 25.33], [-1.56, 0.89, 26.9], [-3.16, 1.83, 28.43], [-3.18, 3.67, 6.86], [-4.76, 4.58, 8.42], [-3.18, 3.67, 9.97], [-4.76, 4.58, 13.02], [-3.17, 3.67, 14.58], [-4.76, 4.58, 16.14], [-3.17, 3.67, 19.23], [-4.76, 4.58, 20.78], [-3.17, 3.67, 22.34], [-4.76, 4.58, 25.35], [-3.12, 3.66, 26.89], [-4.76, 4.58, 28.37], [-7.94, 0.92, 6.86], [-0.0, 1.83, 8.42], [-7.94, 0.92, 9.97], [-0.0, 1.83, 13.02], [-7.94, 0.92, 14.58], [-0.0, 1.83, 16.14], [-7.94, 0.92, 19.23], [-0.0, 1.83, 20.78], [-7.94, 0.92, 22.34], [-9.52, 1.82, 25.33], [-7.93, 0.93, 26.89], [-9.52, 1.82, 28.47], [-0.0, 3.67, 6.86], [-1.59, 4.58, 8.42], [-0.0, 3.67, 9.97], [-1.59, 4.58, 13.02], [-0.0, 3.67, 14.58], [-1.59, 4.58, 16.14], [-0.0, 3.67, 19.23], [-1.59, 4.58, 20.78], [-0.0, 3.67, 22.34], [-1.57, 4.57, 25.32], [-0.02, 3.64, 26.9], [-1.56, 4.57, 28.47], [-6.29, 1.82, 49.14], [-3.02, 1.82, 48.68], [-8.02, 4.57, 48.6], [-2.32, 3.31, 48.03], [-4.86, 1.82, 48.19], [-2.32, 0.33, 48.03], [-7.02, 0.57, 48.21], [-0.14, 4.57, 48.01], [-7.02, 3.07, 48.21], [-9.48, 1.82, 47.95], [-4.77, 4.57, 47.94], [-5.48, 3.25, 46.96], [-8.0, 1.82, 46.95], [-5.48, 0.39, 46.96], [-0.81, 0.45, 47.07], [-3.14, 4.57, 47.07], [-0.81, 3.19, 47.07], [-6.33, 1.82, 46.11], [-1.58, 4.57, 46.02], [-4.05, 0.31, 45.82], [-1.39, 1.82, 45.84], [-4.05, 3.33, 45.82], [-8.77, 3.05, 45.83], [-6.2, 4.57, 45.85], [-8.77, 0.59, 45.83], [-3.12, 1.82, 45.13], [-7.96, 4.57, 45.09], [-9.52, 1.82, 44.62], [-4.73, 4.57, 44.6], [-6.34, 1.82, 44.14], [-1.57, 4.57, 44.14], [-5.47, 3.34, 43.35], [-8.08, 1.83, 43.35], [-5.46, 0.3, 43.35], [-0.7, 0.59, 43.35], [-3.32, 4.58, 43.35], [-0.7, 3.05, 43.35], [-3.16, 1.82, 43.19], [-7.93, 4.57, 43.19], [-8.72, 3.2, 42.23], [-1.57, 1.82, 42.23], [-8.72, 0.45, 42.23], [-3.96, 0.45, 42.23], [-6.34, 4.57, 42.23], [-3.95, 3.2, 42.23], [-9.51, 1.82, 41.26], [-4.75, 4.57, 41.26], [-7.2, 0.3, 41.1], [-4.59, 1.82, 41.11], [-7.21, 3.34, 41.1], [-2.44, 3.05, 41.1], [-9.36, 4.57, 41.11], [-2.45, 0.59, 41.1], [-6.34, 1.82, 40.37], [-1.58, 4.57, 40.37], [-3.16, 1.82, 39.85], [-7.92, 4.57, 39.85], [-9.51, 1.82, 39.34], [-4.75, 4.57, 39.34], [-8.64, 3.34, 38.61], [-1.73, 1.83, 38.6], [-8.64, 0.3, 38.61], [-3.88, 0.59, 38.61], [-6.49, 4.58, 38.6], [-3.87, 3.05, 38.61], [-6.34, 1.82, 38.45], [-1.58, 4.57, 38.45], [-2.37, 3.2, 37.48], [-4.75, 1.82, 37.48], [-2.37, 0.45, 37.48], [-7.13, 0.45, 37.48], [-9.51, 4.57, 37.48], [-7.13, 3.2, 37.48], [-3.16, 1.82, 36.52], [-7.92, 4.57, 36.52], [-0.86, 0.3, 36.36], [-7.77, 1.82, 36.36], [-0.86, 3.34, 36.36], [-5.62, 3.05, 36.36], [-3.01, 4.57, 36.36], [-5.62, 0.59, 36.36], [-9.52, 1.83, 35.56], [-4.75, 4.57, 35.57], [-6.36, 1.82, 35.11], [-1.56, 4.57, 35.08], [-3.14, 1.82, 34.59], [-7.97, 4.57, 34.56], [-2.31, 3.34, 33.89], [-4.9, 1.82, 33.88], [-2.31, 0.3, 33.89], [-7.04, 0.58, 33.89], [-0.18, 4.57, 33.86], [-7.04, 3.06, 33.89], [-9.51, 1.82, 33.68], [-4.75, 4.57, 33.62], [-5.59, 3.15, 32.76], [-7.94, 1.82, 32.63], [-5.59, 0.5, 32.76], [-0.77, 0.45, 32.63], [-3.09, 4.57, 32.77], [-0.77, 3.2, 32.63], [-6.31, 1.82, 31.77], [-1.61, 4.57, 31.75], [-4.04, 0.34, 31.55], [-1.48, 1.82, 31.71], [-4.05, 3.3, 31.55], [-8.76, 3.09, 31.66], [-6.23, 4.57, 31.55], [-8.77, 0.55, 31.66], [-3.06, 1.82, 30.91], [-8.05, 4.57, 30.93], [-4.77, 4.57, 30.64]], "relaxed_positions_A": [[-4.76, 0.92, 6.86], [-6.35, 1.83, 8.42], [-4.76, 0.92, 9.97], [-6.35, 1.83, 13.02], [-4.76, 0.92, 14.58], [-6.35, 1.83, 16.14], [-4.76, 0.92, 19.23], [-6.35, 1.83, 20.78], [-4.76, 0.92, 22.34], [-6.37, 1.83, 25.36], [-4.78, 0.97, 26.93], [-6.36, 1.83, 28.52], [-6.35, 3.67, 6.86], [-7.94, 4.58, 8.42], [-6.35, 3.67, 9.97], [-7.94, 4.58, 13.02], [-6.35, 3.67, 14.58], [-7.94, 4.58, 16.14], [-6.35, 3.67, 19.23], [-7.94, 4.58, 20.78], [-6.35, 3.67, 22.34], [-7.96, 4.58, 25.4], [-6.38, 3.62, 26.93], [-7.94, 4.57, 28.49], [-1.59, 0.92, 6.86], [-3.18, 1.83, 8.42], [-1.59, 0.92, 9.97], [-3.17, 1.83, 13.02], [-1.59, 0.92, 14.58], [-3.17, 1.83, 16.14], [-1.59, 0.92, 19.23], [-3.17, 1.83, 20.78], [-1.59, 0.92, 22.34], [-3.15, 1.83, 25.38], [-1.57, 0.9, 26.96], [-3.16, 1.83, 28.49], [-3.18, 3.67, 6.86], [-4.76, 4.58, 8.42], [-3.18, 3.67, 9.97], [-4.76, 4.58, 13.02], [-3.17, 3.67, 14.58], [-4.76, 4.58, 16.14], [-3.17, 3.67, 19.23], [-4.76, 4.58, 20.78], [-3.17, 3.67, 22.34], [-4.76, 4.58, 25.4], [-3.13, 3.65, 26.94], [-4.76, 4.59, 28.41], [-7.94, 0.92, 6.86], [-0.0, 1.83, 8.42], [-7.94, 0.92, 9.97], [0.0, 1.83, 13.02], [-7.94, 0.92, 14.58], [0.0, 1.83, 16.14], [-7.94, 0.92, 19.23], [0.0, 1.83, 20.78], [-7.94, 0.92, 22.34], [-9.52, 1.83, 25.4], [-7.94, 0.93, 26.96], [-9.52, 1.82, 28.55], [-0.0, 3.67, 6.86], [-1.59, 4.58, 8.42], [-0.0, 3.67, 9.97], [-1.59, 4.58, 13.02], [0.0, 3.67, 14.58], [-1.59, 4.58, 16.14], [0.0, 3.67, 19.23], [-1.59, 4.58, 20.78], [0.0, 3.67, 22.34], [-1.57, 4.58, 25.39], [-0.01, 3.64, 26.97], [-1.58, 4.57, 28.53], [-6.29, 1.82, 49.13], [-3.02, 1.82, 48.67], [-8.02, 4.57, 48.59], [-2.32, 3.31, 48.02], [-4.85, 1.82, 48.19], [-2.32, 0.33, 48.02], [-7.02, 0.57, 48.2], [-0.14, 4.57, 48.0], [-7.02, 3.07, 48.21], [-9.47, 1.82, 47.95], [-4.77, 4.57, 47.94], [-5.48, 3.25, 46.95], [-8.0, 1.82, 46.94], [-5.48, 0.4, 46.95], [-0.8, 0.45, 47.06], [-3.14, 4.57, 47.07], [-0.8, 3.19, 47.06], [-6.33, 1.82, 46.11], [-1.58, 4.57, 46.01], [-4.05, 0.31, 45.81], [-1.38, 1.82, 45.83], [-4.05, 3.33, 45.81], [-8.77, 3.05, 45.83], [-6.2, 4.57, 45.85], [-8.77, 0.59, 45.82], [-3.11, 1.82, 45.12], [-7.95, 4.57, 45.09], [-9.52, 1.82, 44.62], [-4.73, 4.57, 44.6], [-6.33, 1.82, 44.13], [-1.56, 4.57, 44.14], [-5.46, 3.34, 43.35], [-8.08, 1.83, 43.35], [-5.46, 0.3, 43.35], [-0.7, 0.59, 43.35], [-3.32, 4.58, 43.35], [-0.7, 3.05, 43.35], [-3.16, 1.82, 43.19], [-7.92, 4.57, 43.19], [-8.72, 3.2, 42.22], [-1.57, 1.82, 42.22], [-8.71, 0.45, 42.22], [-3.95, 0.45, 42.22], [-6.33, 4.57, 42.22], [-3.95, 3.2, 42.22], [-9.51, 1.82, 41.26], [-4.74, 4.57, 41.26], [-7.2, 0.3, 41.1], [-4.59, 1.82, 41.1], [-7.21, 3.34, 41.1], [-2.44, 3.05, 41.1], [-9.35, 4.57, 41.1], [-2.45, 0.6, 41.1], [-6.34, 1.82, 40.36], [-1.58, 4.57, 40.36], [-3.16, 1.82, 39.85], [-7.92, 4.57, 39.85], [-9.51, 1.82, 39.34], [-4.74, 4.57, 39.34], [-8.64, 3.34, 38.6], [-1.73, 1.83, 38.6], [-8.63, 0.3, 38.6], [-3.88, 0.59, 38.6], [-6.49, 4.58, 38.6], [-3.87, 3.05, 38.6], [-6.34, 1.82, 38.44], [-1.58, 4.57, 38.44], [-2.37, 3.2, 37.48], [-4.75, 1.82, 37.48], [-2.36, 0.45, 37.48], [-7.13, 0.45, 37.48], [-9.51, 4.57, 37.48], [-7.13, 3.2, 37.48], [-3.16, 1.82, 36.51], [-7.92, 4.57, 36.51], [-0.85, 0.3, 36.35], [-7.77, 1.82, 36.36], [-0.86, 3.34, 36.35], [-5.62, 3.05, 36.35], [-3.0, 4.57, 36.36], [-5.62, 0.6, 36.35], [-9.52, 1.83, 35.58], [-4.75, 4.57, 35.6], [-6.36, 1.82, 35.12], [-1.56, 4.57, 35.1], [-3.13, 1.82, 34.61], [-7.97, 4.57, 34.59], [-2.3, 3.34, 33.87], [-4.89, 1.82, 33.87], [-2.3, 0.31, 33.87], [-7.05, 0.59, 33.88], [-0.17, 4.57, 33.84], [-7.05, 3.06, 33.88], [-9.51, 1.82, 33.67], [-4.75, 4.57, 33.62], [-5.59, 3.15, 32.77], [-7.93, 1.82, 32.65], [-5.59, 0.5, 32.77], [-0.78, 0.45, 32.64], [-3.09, 4.57, 32.77], [-0.78, 3.2, 32.64], [-6.31, 1.82, 31.76], [-1.61, 4.57, 31.73], [-4.04, 0.35, 31.55], [-1.46, 1.82, 31.68], [-4.04, 3.3, 31.55], [-8.76, 3.09, 31.65], [-6.24, 4.57, 31.56], [-8.76, 0.56, 31.65], [-3.06, 1.83, 30.91], [-8.05, 4.57, 30.93], [-4.77, 4.58, 30.67]], "largest_force_eV_per_A": 0.029}, "notes_on_the_results": {"warnings": ["Alone, the slab of ZnAl₂O₄ carries a field, by which its bare levels were moved 0.22 eV.", "Alone, the slab of ZnAl₂O₄ has states deep in its gap, as a face that isn't fully reconstructed does. Its bare levels, the dipole and the work may therefore be far from a real surface's, and so may the line-up where the crystals hardly bond.", "The joined cell has next to no gap in r²SCAN, so the offsets depend on how the states there are filled.", "Alone, the slab of ZnAl₂O₄ has rearranged, moving an atom of O by 2.9 Å. Its bare levels are that slab's, and the work is measured against it.", "The joined cell is the search's own, and wasn't started again from the lower bare film, so it may not be the lowest. A lower one would have a higher work, and could have another line-up and dipole.", "The comparison with measurements had each search's own bare slabs and joined cell, so it doesn't test a work that is found this way."], "why_null": "Values of valence_offset_eV, conduction_offset_eV, work_of_separation_J_per_m2, interface_dipole_eV and alignment that aren't known to be sound are left out."}, "run_times": ["structure search with the learned potential PET-MAD and D3 (184 atoms): 403 s on 16 vCPUs (Intel Xeon).", "r²SCAN+rVV10 potentials and edges of a bulk crystal in our DFT code, 2 runs (6 to 14 atoms): 5 to 7 s each on 16 vCPUs (AMD EPYC, Intel Xeon).", "HSE06 band edges of a bulk crystal in our DFT code, 2 runs (6 to 14 atoms): 6 to 9 s each on 16 vCPUs (AMD EPYC).", "r²SCAN+rVV10 relaxation of a slab in our DFT code, 3 runs (72 to 184 atoms): 80 to 1,232 s each on 16 vCPUs (Intel Xeon).", "r²SCAN+rVV10 single point of a slab in our DFT code, 3 runs (72 to 184 atoms): 38 to 443 s each on 16 vCPUs (Intel Xeon).", "r²SCAN+rVV10 relaxation of the film that starts from the table's slab in our DFT code (112 atoms): 519 s on 16 vCPUs (Intel Xeon).", "r²SCAN+rVV10 single point of the film that starts from the table's slab in our DFT code (112 atoms): 63 s on 16 vCPUs (Intel Xeon).", "HSE06 band edges of MoS₂, at listed points and over the zone, in our DFT code (6 atoms): 10 s on 16 vCPUs (AMD EPYC).", "HSE06 band edges of ZnAl₂O₄, at listed points and over the zone, in our DFT code (14 atoms): 14 s on 16 vCPUs (Intel Xeon)."]}